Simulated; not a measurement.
{"subject": "Diffusion of Ni along the coincidence interface of Cu(111) with β-Si3N4(0001)", "series": ["Solutes and the host's own atoms diffusing along the coincidence interface of Cu(111) with β-Si3N4(0001), in which the moving element changes", "Diffusion of Ni along interfaces of Cu (fcc), in which the liner or cap changes"], "method": "Plane-wave PAW r²SCAN, at a cutoff of 510 eV, with no spin–orbit coupling, zero-point energy, tunnelling or entropy. The periodic cell has 116 sites and one defect, 7.6 Å from its images. Its size is fixed, as are the atoms at its second interface, 14.0 Å away through the Cu and 11.9 Å on the other side. The perfect crystal's cell has 108 sites, and meshes that are about as dense. A learned potential proposed the defect's forms and the hops between them, some of several atoms at once, from 4.5 Å into the Cu, where heights are negative, to 1.0 Å beyond the interface. The guest wasn't tried on the sites of the Si3N4 or inside that, where it may lie lower. An optimiser of ours then relaxed on r²SCAN's forces the forms that might be lowest, and the forms and saddles of the lowest routes, aiming at 0.03 eV/Å, on 6 k-points and with a Gaussian smearing of 0.25 eV. It passed by those of the host's hops that the potential, corrected by the case's DFT results, put about 0.3 eV or more under their route's top. Hops in which atoms pass from site to site in a ring round the cell were left out. Each relaxed hop was traced from end to end, in steps that move no atom by more than about 1 Å, so a short one may have no points but its ends and its top. No frequencies were calculated. Each energy is a single point on 42 k-points, with a search for lower electronic states, extrapolated from a smearing of 0.15 eV. There the program solves a few k-points and interpolates to the rest, and the search's trials take a coarser mesh. The other methods are such single points on r²SCAN's deciding structures, on 42 k-points, scaled to their own volume of Cu: PBEsol (480 eV, lengths × 0.9964) and RPBE (480 eV, lengths × 1.0269). Lengths, charges and moments are r²SCAN's. A route is a chain of hops that carries Ni on without end, at least partly along the named direction, and its migration barrier is its highest point over that defect's lowest form. A guest and its vacancy or extra atom travel together, within about half the cell's width, so routes on which they part are left out. Each activation energy counts from the lowest state in its own cell, so where the interface binds the mover it can have a higher one than the crystal and still carry more. An activation energy adds the cost of forming that defect from the lowest state of Ni in the same cell, with the host's atoms taken from or given to the perfect crystal.", "known_errors": "In random cases without a gap, a second search, twice as hard and on another potential, changed the easiest direction's value by 0.03 eV on average (2% of the mean value), and by over 0.1 eV in 4 of 32, and the other direction's by 0.02 eV on average (1% of the mean value), and by over 0.1 eV in 3 of 32. In tests, mostly of metals' grain boundaries, a new search in a cell of about twice the area changed the easiest direction's value by 0.15 eV on average (8% of the mean value), and by over 0.1 eV in 7 of 12, and the other direction's by 0.13 eV on average (6% of the mean value), and by over 0.1 eV in 3 of 11. One ordered boundary or interface at 0 K isn't a real one, which is more disordered and has many routes.", "lab_check": "This sort missed its lab check, of activation energies along wires' interfaces. Differences between liners or caps were off by 0.39 eV, or 128% of their measured size. Real liners and caps are often amorphous, and ours are crystals.", "clean_interface": {"method": "r²SCAN", "surface_cells_of_wire_and_partner": [9, 1], "angle_between_their_shortest_lattice_vectors_deg": 0.0, "wire_strain_percent": 0, "partner_principal_strains_percent": [-0.3, -0.3], "wire_thickness_A": 14.0, "partner_thickness_A": 11.8, "wire_atoms_in_a_full_layer": 9, "wire_atoms_added_at_the_interface": -3, "wires_outer_layers": [{"atoms": 6, "spacing_from_the_partners_first_layer_A": 1.36}], "pairs_across_the_interface": {"Cu-N": {"shortest_A": 2.0, "within_2.44_A": {"pairs_per_nm2": 12.0, "mean_A": 2.01}}, "Cu-Si": {"shortest_A": 2.43, "within_2.92_A": {"pairs_per_nm2": 12.0, "mean_A": 2.51}}}, "work_of_parting_one_layer_within_the_wire_J_m2": 2.68, "found_by": "learned potentials' searches over translations and the number of the wire's atoms, with the lowest forms relaxed in r²SCAN. The orientation and termination were chosen, and the interface was kept sharp."}, "in_the_perfect_crystal": [{"defect": "Ni on a site", "searched": {"PET-MAD": {"starts": 5, "forms": 1}, "r²SCAN": {"forms": 1}}, "forms": [{"form": "A", "Ni": {"neighbours_A": {"Cu": [2.51, 2.51, 2.51, 2.51, 2.52, 2.52, 2.52, 2.52, 2.52, 2.52, 2.52, 2.52]}, "next_atom_beyond_those_A": 3.57, "Voronoi_volume_A3": 11.3, "from_the_nearest_Cu_site_A": 0.0, "Bader_charge_e": -0.08, "moment_muB": 0.0}, "over_the_lowest_form_eV": {"r²SCAN": 0.0}}], "lowest_form_over_the_lowest_state_of_Ni_here_eV": {"r²SCAN": 0.0, "PBEsol": 0.0, "RPBE": 0.0}}, {"defect": "Ni in place of Cu, with one Cu vacancy", "searched": {"PET-MAD": {"starts": 20, "forms": 6, "paths": 10}, "r²SCAN": {"forms": 6, "paths": 2}}, "forms": [{"form": "A", "Ni": {"neighbours_A": {"Cu": [2.51, 2.51, 2.51, 2.51, 2.51, 2.51, 2.51, 2.51, 2.52, 2.52, 2.52, 2.52]}, "next_atom_beyond_those_A": 3.57, "Voronoi_volume_A3": 11.2, "from_the_nearest_Cu_site_A": 0.01, "Bader_charge_e": -0.09, "moment_muB": 0.0}, "emptiest_Cu_site_before_it_was_emptied": {"neighbours_A": {"Cu": [2.53, 2.53, 2.53, 2.53, 2.53, 2.53, 2.53, 2.53, 2.53, 2.53, 2.53, 2.53]}, "next_atom_beyond_those_A": 3.58, "Voronoi_volume_A3": 11.4}, "nearest_atom_to_that_site_now_A": 2.49, "Ni_to_that_A": 3.57, "over_the_lowest_form_eV": {"r²SCAN": 0.0}}, {"form": "B", "Ni": {"neighbours_A": {"Cu": [2.51, 2.51, 2.51, 2.51, 2.51, 2.52, 2.52, 2.52, 2.52, 2.52, 2.52, 2.54]}, "next_atom_beyond_those_A": 3.57, "Voronoi_volume_A3": 11.3, "from_the_nearest_Cu_site_A": 0.0, "Bader_charge_e": -0.08, "moment_muB": 0.0}, "emptiest_Cu_site_before_it_was_emptied": {"neighbours_A": {"Cu": [2.53, 2.53, 2.53, 2.53, 2.53, 2.53, 2.53, 2.53, 2.53, 2.53, 2.53, 2.53]}, "next_atom_beyond_those_A": 3.58, "Voronoi_volume_A3": 11.4}, "nearest_atom_to_that_site_now_A": 2.49, "Ni_to_that_A": 5.06, "over_the_lowest_form_eV": {"r²SCAN": 0.04}}, {"form": "C", "Ni": {"neighbours_A": {"Cu": [2.49, 2.49, 2.49, 2.49, 2.51, 2.51, 2.51, 2.51, 2.51, 2.51, 2.51]}, "next_atom_beyond_those_A": 3.56, "Voronoi_volume_A3": 11.9, "from_the_nearest_Cu_site_A": 0.0, "Bader_charge_e": -0.08, "moment_muB": 0.0}, "emptiest_Cu_site_before_it_was_emptied": {"neighbours_A": {"Cu": [2.53, 2.53, 2.53, 2.53, 2.53, 2.53, 2.53, 2.53, 2.53, 2.53, 2.53, 2.53]}, "next_atom_beyond_those_A": 3.58, "Voronoi_volume_A3": 11.4}, "nearest_atom_to_that_site_now_A": 2.48, "Ni_to_that_A": 2.53, "over_the_lowest_form_eV": {"r²SCAN": 0.09}}], "lowest_form_over_the_lowest_state_of_Ni_here_eV": {"r²SCAN": 1.14, "PBEsol": 1.24, "RPBE": 0.99}, "main_hops": [{"hop": 1, "between_forms": ["C", "C"], "atoms_that_move_A": [["Ni", 2.52]], "Ni_at_the_top": {"neighbours_A": {"Cu": [2.33, 2.33, 2.33, 2.33, 2.69, 2.7, 2.7, 2.7]}, "next_atom_beyond_those_A": 3.3, "Voronoi_volume_A3": 14.2, "Bader_charge_e": 0.02, "moment_muB": -0.0}, "top_over_its_two_ends_eV": {"r²SCAN": [1.05, 1.05]}, "top_over_the_lowest_form_eV": {"r²SCAN": 1.14}}], "lowest_route_in_any_direction": {"hops_in_a_repeat": 5, "repeat_A": 2.53, "highest_hop": 1, "migration_barrier_eV": {"r²SCAN": 1.14, "PBEsol": 1.14, "RPBE": 0.99}}}, {"defect": "Ni as an interstitial, or on a site beside an interstitial Cu atom", "not_calculated": "The learned potential put this defect's forms, and any routes that it found, over 1 eV above another's."}], "at_the_interface": [{"defect": "Ni on a site", "searched": {"PET-MAD": {"starts": 21, "forms": 5}, "r²SCAN": {"forms": 2}}, "forms": [{"form": "A", "Ni": {"height_A": -0.66, "neighbours_A": {"N": [1.95]}, "next_atom_beyond_those_A": 2.36, "Voronoi_volume_A3": 11.8, "from_the_nearest_Cu_site_A": 0.05, "Bader_charge_e": 0.03, "moment_muB": 0.0}, "over_the_lowest_form_eV": {"r²SCAN": 0.0}}], "lowest_form_over_the_lowest_state_of_Ni_here_eV": {"r²SCAN": 0.0, "PBEsol": 0.0, "RPBE": 0.0}}, {"defect": "Ni in place of Cu, with one Cu vacancy", "searched": {"PET-MAD": {"starts": 102, "forms": 71, "paths": 200}, "r²SCAN": {"forms": 17, "paths": 10, "further_tops_looked_at": 6}}, "forms": [{"form": "A", "Ni": {"height_A": -0.65, "neighbours_A": {"N": [1.94]}, "next_atom_beyond_those_A": 2.41, "Voronoi_volume_A3": 12.0, "from_the_nearest_Cu_site_A": 0.06, "Bader_charge_e": 0.07, "moment_muB": -0.0}, "emptiest_Cu_site_before_it_was_emptied": {"height_A": -0.68, "neighbours_A": {"N": [2.01]}, "next_atom_beyond_those_A": 2.46, "Voronoi_volume_A3": 12.8}, "nearest_atom_to_that_site_now_A": 2.09, "Ni_to_that_A": 4.25, "over_the_lowest_form_eV": {"r²SCAN": 0.0}}, {"form": "B", "Ni": {"height_A": -0.67, "neighbours_A": {"N": [1.95]}, "next_atom_beyond_those_A": 2.36, "Voronoi_volume_A3": 11.8, "from_the_nearest_Cu_site_A": 0.04, "Bader_charge_e": 0.02, "moment_muB": 0.0}, "emptiest_Cu_site_before_it_was_emptied": {"height_A": -2.75, "neighbours_A": {"Cu": [2.49, 2.49, 2.51, 2.51, 2.51, 2.51, 2.51, 2.51, 2.52, 2.56]}, "next_atom_beyond_those_A": 3.47, "Voronoi_volume_A3": 13.0}, "nearest_atom_to_that_site_now_A": 2.43, "Ni_to_that_A": 3.69, "over_the_lowest_form_eV": {"r²SCAN": 0.04}}, {"form": "C", "Ni": {"height_A": -0.67, "neighbours_A": {"N": [1.95]}, "next_atom_beyond_those_A": 2.36, "Voronoi_volume_A3": 11.8, "from_the_nearest_Cu_site_A": 0.04, "Bader_charge_e": 0.01, "moment_muB": 0.0}, "emptiest_Cu_site_before_it_was_emptied": {"height_A": -2.75, "neighbours_A": {"Cu": [2.49, 2.49, 2.51, 2.51, 2.51, 2.51, 2.51, 2.51, 2.52, 2.56]}, "next_atom_beyond_those_A": 3.47, "Voronoi_volume_A3": 13.0}, "nearest_atom_to_that_site_now_A": 2.44, "Ni_to_that_A": 3.47, "over_the_lowest_form_eV": {"r²SCAN": 0.08}}, {"form": "D", "Ni": {"height_A": -2.79, "neighbours_A": {"Cu": [2.44, 2.45, 2.46, 2.47, 2.47, 2.48, 2.49, 2.5, 2.56]}, "next_atom_beyond_those_A": 3.44, "Voronoi_volume_A3": 13.8, "from_the_nearest_Cu_site_A": 0.07, "Bader_charge_e": -0.08, "moment_muB": -0.0}, "emptiest_Cu_site_before_it_was_emptied": {"height_A": -2.75, "neighbours_A": {"Cu": [2.49, 2.49, 2.51, 2.51, 2.51, 2.51, 2.51, 2.51, 2.52, 2.56]}, "next_atom_beyond_those_A": 3.47, "Voronoi_volume_A3": 13.0}, "nearest_atom_to_that_site_now_A": 2.43, "Ni_to_that_A": 2.54, "over_the_lowest_form_eV": {"r²SCAN": 0.65}}, {"form": "E", "Ni": {"height_A": -2.79, "neighbours_A": {"Cu": [2.45, 2.45, 2.45, 2.46, 2.49, 2.49, 2.5, 2.51, 2.53]}, "next_atom_beyond_those_A": 3.45, "Voronoi_volume_A3": 13.9, "from_the_nearest_Cu_site_A": 0.07, "Bader_charge_e": -0.08, "moment_muB": -0.0}, "emptiest_Cu_site_before_it_was_emptied": {"height_A": -2.75, "neighbours_A": {"Cu": [2.49, 2.49, 2.51, 2.51, 2.51, 2.51, 2.51, 2.51, 2.52, 2.56]}, "next_atom_beyond_those_A": 3.47, "Voronoi_volume_A3": 13.0}, "nearest_atom_to_that_site_now_A": 2.43, "Ni_to_that_A": 2.54, "over_the_lowest_form_eV": {"r²SCAN": 0.66}}, {"form": "F", "Ni": {"height_A": -2.77, "neighbours_A": {"Cu": [2.43, 2.45, 2.46, 2.47, 2.47, 2.48, 2.53, 2.53, 2.58]}, "next_atom_beyond_those_A": 3.36, "Voronoi_volume_A3": 13.8, "from_the_nearest_Cu_site_A": 0.09, "Bader_charge_e": -0.06, "moment_muB": -0.0}, "emptiest_Cu_site_before_it_was_emptied": {"height_A": -2.68, "neighbours_A": {"Cu": [2.41, 2.51, 2.51, 2.53, 2.54, 2.55, 2.55, 2.56, 2.56, 2.56, 2.56]}, "next_atom_beyond_those_A": 3.48, "Voronoi_volume_A3": 12.3}, "nearest_atom_to_that_site_now_A": 2.34, "Ni_to_that_A": 2.43, "over_the_lowest_form_eV": {"r²SCAN": 0.95}}, {"form": "G", "Ni": {"height_A": -1.59, "neighbours_A": {"N": [2.17], "Si": [2.43], "Cu": [2.45, 2.46, 2.53]}, "next_atom_beyond_those_A": 2.88, "Voronoi_volume_A3": 15.6, "from_the_nearest_Cu_site_A": 1.43, "Bader_charge_e": 0.22, "moment_muB": 0.75}, "emptiest_Cu_site_before_it_was_emptied": {"height_A": -2.75, "neighbours_A": {"Cu": [2.49, 2.49, 2.51, 2.51, 2.51, 2.51, 2.51, 2.51, 2.52, 2.56]}, "next_atom_beyond_those_A": 3.47, "Voronoi_volume_A3": 13.0}, "nearest_atom_to_that_site_now_A": 2.04, "Ni_to_that_A": 2.04, "over_the_lowest_form_eV": {"r²SCAN": 1.19}}], "lowest_form_over_the_lowest_state_of_Ni_here_eV": {"r²SCAN": 0.8, "PBEsol": 0.9, "RPBE": 0.66}, "main_hops": [{"hop": 1, "between_forms": ["one that isn't listed", "one that isn't listed"], "atoms_that_move_A": [["Ni", 2.9]], "Ni_at_the_top": {"height_A": -0.31, "neighbours_A": {"N": [2.1, 2.37, 2.68], "Cu": [2.4, 2.45, 2.52], "Si": [2.68]}, "next_atom_beyond_those_A": 2.94, "Voronoi_volume_A3": 14.3, "Bader_charge_e": 0.52, "moment_muB": 1.01}, "top_over_the_lowest_form_eV": {"r²SCAN": 1.27}}, {"hop": 2, "between_forms": ["D", "E"], "atoms_that_move_A": [["Cu", 2.45]], "Cu_at_the_top": {"height_A": -2.55, "neighbours_A": {"Cu": [2.35, 2.39], "Ni": [2.42]}, "next_atom_beyond_those_A": 2.78, "Voronoi_volume_A3": 16.9, "Bader_charge_e": 0.13, "moment_muB": -0.0}, "top_over_its_two_ends_eV": {"r²SCAN": [0.63, 0.62]}, "top_over_the_lowest_form_eV": {"r²SCAN": 1.28}}, {"hop": 3, "between_forms": ["D", "G"], "atoms_that_move_A": [["Ni", 2.09]], "Ni_at_the_top": {"height_A": -1.65, "neighbours_A": {"N": [2.13], "Cu": [2.41, 2.51, 2.53], "Si": [2.65]}, "next_atom_beyond_those_A": 2.88, "Voronoi_volume_A3": 15.6, "Bader_charge_e": 0.27, "moment_muB": 0.86}, "top_over_its_two_ends_eV": {"r²SCAN": [0.7, 0.15]}, "top_over_the_lowest_form_eV": {"r²SCAN": 1.35}}, {"hop": 4, "between_forms": ["E", "F"], "atoms_that_move_A": [["Cu", 2.44]], "Cu_at_the_top": {"height_A": -2.57, "neighbours_A": {"Ni": [2.33], "Cu": [2.4, 2.44, 2.59, 2.69, 2.9, 2.9]}, "next_atom_beyond_those_A": 3.02, "Voronoi_volume_A3": 16.0, "Bader_charge_e": 0.1, "moment_muB": 0.0}, "top_over_its_two_ends_eV": {"r²SCAN": [0.69, 0.4]}, "top_over_the_lowest_form_eV": {"r²SCAN": 1.35}}], "lowest_route_along_[-101]": {"hops_in_a_repeat": 19, "repeat_A": {"[-101]": 3.79, "[1-21]": 6.57}, "highest_hop": 4, "migration_barrier_eV": {"r²SCAN": 1.35, "PBEsol": 1.35, "RPBE": 1.44}}, "lowest_route_along_[1-21]": {"hops_in_a_repeat": 19, "repeat_A": {"[-101]": 3.79, "[1-21]": 6.57}, "highest_hop": 4, "migration_barrier_eV": {"r²SCAN": 1.35, "PBEsol": 1.35, "RPBE": 1.44}}}, {"defect": "Ni as an interstitial, or on a site beside an interstitial Cu atom", "searched": {"PET-MAD": {"starts": 180, "forms": 31, "paths": 389}, "r²SCAN": {"forms": 17, "paths": 5, "further_tops_looked_at": 4}}, "forms": [{"form": "A", "Ni": {"height_A": -0.66, "neighbours_A": {"N": [1.95]}, "next_atom_beyond_those_A": 2.35, "Voronoi_volume_A3": 11.9, "from_the_nearest_Cu_site_A": 0.06, "Bader_charge_e": 0.03, "moment_muB": 0.0}, "Cu_atom_farthest_off_a_site": {"height_A": -1.18, "neighbours_A": {"N": [1.93], "Cu": [2.3, 2.31, 2.34]}, "next_atom_beyond_those_A": 2.62, "Voronoi_volume_A3": 12.6, "from_the_nearest_Cu_site_A": 2.09}, "Ni_to_that_A": 3.67, "host_atoms_well_off_their_sites": 1, "over_the_lowest_form_eV": {"r²SCAN": 0.0}}, {"form": "B", "Ni": {"height_A": -0.65, "neighbours_A": {"N": [1.96], "Si": [2.35], "Cu": [2.44, 2.47, 2.53, 2.55, 2.57, 2.61, 2.61]}, "next_atom_beyond_those_A": 2.97, "Voronoi_volume_A3": 11.9, "from_the_nearest_Cu_site_A": 0.08, "Bader_charge_e": 0.03, "moment_muB": 0.0}, "Cu_atom_farthest_off_a_site": {"height_A": -1.2, "neighbours_A": {"N": [1.96], "Cu": [2.24, 2.29, 2.52, 2.58], "Si": [2.35]}, "next_atom_beyond_those_A": 2.68, "Voronoi_volume_A3": 12.4, "from_the_nearest_Cu_site_A": 1.91}, "Ni_to_that_A": 3.14, "host_atoms_well_off_their_sites": 1, "over_the_lowest_form_eV": {"r²SCAN": 0.01}}, {"form": "C", "Ni": {"height_A": -1.13, "neighbours_A": {"N": [2.07], "Si": [2.14], "Cu": [2.3, 2.34, 2.4, 2.41, 2.51]}, "next_atom_beyond_those_A": 2.77, "Voronoi_volume_A3": 12.2, "from_the_nearest_Cu_site_A": 1.88, "Bader_charge_e": -0.12, "moment_muB": 0.0}, "host_atoms_well_off_their_sites": 1, "over_the_lowest_form_eV": {"r²SCAN": 1.58}}, {"form": "D", "Ni": {"height_A": -1.09, "neighbours_A": {"N": [1.98], "Si": [2.21], "Cu": [2.31, 2.33, 2.45, 2.46, 2.61]}, "next_atom_beyond_those_A": 2.66, "Voronoi_volume_A3": 11.6, "from_the_nearest_Cu_site_A": 2.0, "Bader_charge_e": -0.07, "moment_muB": 0.0}, "host_atoms_well_off_their_sites": 1, "over_the_lowest_form_eV": {"r²SCAN": 1.87}}], "lowest_form_over_the_lowest_state_of_Ni_here_eV": {"r²SCAN": 0.54, "PBEsol": 0.48, "RPBE": 0.29}, "main_hops": [{"hop": 1, "between_forms": ["D", "A"], "atoms_that_move_A": [["Ni", 3.02], ["Cu", 1.99]], "Ni_at_the_top": {"height_A": -1.24, "neighbours_A": {"Si": [2.1], "Cu": [2.25, 2.31, 2.39, 2.4, 2.43, 2.63], "N": [2.33]}, "next_atom_beyond_those_A": 2.75, "Voronoi_volume_A3": 11.6, "Bader_charge_e": -0.36, "moment_muB": 0.0}, "top_over_its_two_ends_eV": {"r²SCAN": [0.19, 2.06]}, "top_over_the_lowest_form_eV": {"r²SCAN": 2.06}}, {"hop": 2, "between_forms": ["D", "C"], "atoms_that_move_A": [["Cu", 2.38]], "Cu_at_the_top": {"height_A": -0.89, "neighbours_A": {"Si": [2.31], "Cu": [2.45, 2.46, 2.49, 2.53, 2.56], "N": [2.52], "Ni": [2.62]}, "next_atom_beyond_those_A": 3.14, "Voronoi_volume_A3": 14.2, "Bader_charge_e": 0.06, "moment_muB": -0.0}, "top_over_its_two_ends_eV": {"r²SCAN": [0.22, 0.52]}, "top_over_the_lowest_form_eV": {"r²SCAN": 2.09}}], "lowest_route_along_[-101]": {"hops_in_a_repeat": 7, "repeat_A": {"[-101]": 3.79, "[1-21]": 6.57}, "highest_hop": 2, "migration_barrier_eV": {"r²SCAN": 2.09, "PBEsol": 2.36, "RPBE": 1.6}}, "lowest_route_along_[1-21]": {"hops_in_a_repeat": 7, "repeat_A": {"[-101]": 3.79, "[1-21]": 6.57}, "highest_hop": 2, "migration_barrier_eV": {"r²SCAN": 2.09, "PBEsol": 2.36, "RPBE": 1.6}}}], "result": {"in the perfect crystal": {"carried_in_r²SCAN_by": "Ni in place of Cu, with one Cu vacancy", "activation_energy_eV": {"r²SCAN": 2.28, "PBEsol": 2.38, "RPBE": 1.98}}, "along [-101]": {"carried_in_r²SCAN_by": "Ni in place of Cu, with one Cu vacancy", "activation_energy_eV": {"r²SCAN": 2.15, "PBEsol": 2.25, "RPBE": 1.89}}, "along [1-21]": {"carried_in_r²SCAN_by": "Ni in place of Cu, with one Cu vacancy", "activation_energy_eV": {"r²SCAN": 2.15, "PBEsol": 2.25, "RPBE": 1.89}}, "segregation_energy_eV_negative_if_bound": {"r²SCAN": -0.31, "PBEsol": -0.3, "RPBE": -0.2}, "easiest_top_over_the_lowest_state_in_the_perfect_crystal_eV": {"r²SCAN": 1.85, "PBEsol": 1.95, "RPBE": 1.69}, "easiest_direction_less_the_perfect_crystal_eV": {"r²SCAN": -0.13, "PBEsol": -0.13, "RPBE": -0.09}, "agreement": "The methods agree on the sign. In r²SCAN, PBEsol and RPBE the activation energy is lower along the interface. They span 0.04 eV, or 31% of the largest.", "with_the_segregation_energy_counted": {"about": "That difference plus the segregation energy is the change in the activation energy of the flux of Ni, while it's dilute and in equilibrium with the perfect crystal. A strongly bound one soon fills its sites, and then gains less.", "easiest_direction_less_the_perfect_crystal_eV": {"r²SCAN": -0.43, "PBEsol": -0.43, "RPBE": -0.29}, "agreement": "The methods agree on the sign. In r²SCAN, PBEsol and RPBE that flux has a lower activation energy along the interface. They span 0.14 eV, or 33% of the largest."}, "log10_rates": {"about": "The common logarithm of (kT/h) exp(−E/kT), per second, with that activation energy as E. The prefactor is assumed, and entropies and correlation are left out, so it may be off by a few powers of ten.", "at_100_C": {"easiest direction": {"r²SCAN": -16.1, "PBEsol": -17.5, "RPBE": -12.6, "spread": 4.9}, "perfect crystal": {"r²SCAN": -17.9, "PBEsol": -19.3, "RPBE": -13.9, "spread": 5.4}}, "at_400_C": {"easiest direction": {"r²SCAN": -2.9, "PBEsol": -3.7, "RPBE": -1.0, "spread": 2.7}, "perfect crystal": {"r²SCAN": -3.9, "PBEsol": -4.7, "RPBE": -1.7, "spread": 3.0}}}}, "structures": {"of": "Ni in place of Cu, with one Cu vacancy, at the interface, relaxed in r²SCAN", "cell_A": [[7.5849, 0.0, 0.0], [-3.7924, 6.5687, 0.0], [0.0, 0.0, 25.8632]], "interface_at_z_A": 12.93, "symbols": "Si Si Si N N N N Si Si Si N N N N Cu Cu Cu Cu Cu Cu Cu Cu Cu Si Si Si N N N N Si Si Si N N N N Si Si Si N N N N Si Si Si N N N N Si Si Si N N N N Si Si Si N N N N Cu Cu Cu Cu Cu Cu Cu Cu Cu Cu Cu Cu Cu Cu Cu Cu Cu Cu Cu Cu Cu Cu Cu Cu Cu Cu Cu Cu Cu Cu Cu Cu Cu Cu Cu Cu Cu Cu Cu Cu Cu Cu Cu Cu Cu Cu Cu Cu Cu Ni", "lowest_form_A": [[0.22, 2.67, 22.4], [1.38, 5.42, 22.4], [-1.58, 5.06, 22.4], [0.01, 4.39, 22.44], [6.22, 1.98, 22.35], [2.78, 4.4, 22.35], [2.4, 0.21, 22.35], [3.6, 3.95, 23.8], [2.38, 1.15, 23.8], [5.42, 1.49, 23.8], [3.8, 2.2, 23.8], [-2.41, 4.61, 23.84], [1.02, 2.18, 23.84], [1.41, 6.37, 23.84], [2.53, 3.04, 25.83], [1.3, 5.21, 25.47], [3.7, 0.68, 25.83], [5.16, 2.87, 25.83], [3.75, 5.14, 25.85], [6.37, 0.77, 25.85], [0.07, 2.86, 25.47], [-1.35, 5.09, 25.47], [1.28, 0.68, 25.85], [0.21, 2.63, 13.58], [1.41, 5.5, 13.6], [-1.61, 5.01, 13.6], [0.03, 4.38, 13.42], [6.17, 2.04, 13.65], [2.76, 4.48, 13.66], [2.41, 0.17, 13.6], [3.58, 3.94, 15.05], [2.39, 1.16, 15.04], [5.34, 1.53, 15.09], [3.76, 2.21, 14.99], [-2.39, 4.59, 15.1], [0.99, 2.18, 15.08], [1.34, 6.38, 15.12], [0.18, 2.67, 16.53], [1.38, 5.42, 16.55], [-1.58, 5.08, 16.54], [0.0, 4.38, 16.51], [6.19, 1.97, 16.54], [2.79, 4.41, 16.54], [2.37, 0.23, 16.53], [3.6, 3.92, 17.99], [2.4, 1.17, 17.98], [5.37, 1.51, 18.0], [3.79, 2.2, 17.98], [-2.41, 4.62, 18.0], [1.0, 2.18, 17.99], [1.4, 6.36, 18.01], [0.2, 2.67, 19.46], [1.39, 5.42, 19.47], [-1.58, 5.07, 19.46], [0.0, 4.39, 19.47], [6.2, 1.96, 19.45], [2.79, 4.4, 19.45], [2.38, 0.23, 19.45], [3.6, 3.92, 20.9], [2.4, 1.17, 20.9], [5.38, 1.51, 20.91], [3.8, 2.2, 20.93], [-2.4, 4.62, 20.92], [1.01, 2.18, 20.92], [1.41, 6.36, 20.92], [3.8, 2.2, 1.99], [2.5, 4.41, 1.97], [1.26, 6.56, 1.96], [-1.22, 2.21, 1.98], [-2.51, 4.38, 1.96], [0.01, 0.01, 2.02], [1.27, 2.21, 1.96], [0.01, 4.39, 1.68], [-1.26, 6.53, 1.98], [5.07, 1.47, 4.03], [3.79, 3.67, 4.03], [2.53, 5.85, 4.05], [0.01, 1.48, 4.05], [-1.24, 3.67, 4.0], [-2.52, 5.84, 4.05], [2.53, 1.46, 4.03], [1.25, 3.67, 4.0], [0.01, 5.83, 4.0], [0.01, 2.94, 6.1], [-1.25, 5.11, 6.1], [1.27, 0.74, 6.11], [2.53, 2.93, 6.09], [1.27, 5.11, 6.1], [3.8, 0.73, 6.09], [5.07, 2.93, 6.08], [3.8, 5.12, 6.11], [6.33, 0.74, 6.1], [1.27, 2.2, 8.17], [0.01, 4.39, 8.18], [2.53, 0.01, 8.17], [3.8, 2.2, 8.16], [2.54, 4.39, 8.18], [5.07, 0.02, 8.16], [6.32, 2.2, 8.17], [-2.53, 4.4, 8.15], [0.0, 0.01, 8.18], [2.54, 1.49, 10.22], [1.27, 3.64, 10.24], [0.02, 5.84, 10.2], [5.04, 1.47, 10.26], [3.81, 3.65, 10.23], [2.52, 5.84, 10.26], [-0.01, 1.51, 10.26], [-1.26, 3.68, 10.21], [-2.51, 5.86, 10.26], [5.12, 3.02, 12.26], [3.88, 5.12, 12.24], [1.18, 0.94, 12.24], [3.8, 0.65, 12.25], [6.24, 0.66, 12.28]], "top_of_the_easiest_route_A": [[0.22, 2.67, 22.4], [1.38, 5.42, 22.4], [-1.58, 5.06, 22.4], [0.01, 4.39, 22.44], [6.22, 1.98, 22.35], [2.78, 4.4, 22.35], [2.4, 0.21, 22.35], [3.6, 3.95, 23.8], [2.38, 1.15, 23.8], [5.42, 1.49, 23.8], [3.8, 2.2, 23.8], [-2.41, 4.61, 23.84], [1.02, 2.18, 23.84], [1.41, 6.37, 23.84], [2.53, 3.04, 25.83], [1.3, 5.21, 25.47], [3.7, 0.68, 25.83], [5.16, 2.87, 25.83], [3.75, 5.14, 25.85], [6.37, 0.77, 25.85], [0.07, 2.86, 25.47], [-1.35, 5.09, 25.47], [1.28, 0.68, 25.85], [0.26, 2.68, 13.59], [1.35, 5.51, 13.6], [-1.66, 5.04, 13.59], [-0.02, 4.42, 13.47], [6.23, 2.06, 13.64], [2.7, 4.42, 13.64], [2.38, 0.19, 13.61], [3.56, 3.93, 15.06], [2.4, 1.16, 15.04], [5.38, 1.55, 15.06], [3.78, 2.21, 14.97], [-2.43, 4.62, 15.1], [1.01, 2.2, 15.09], [1.39, 6.4, 15.1], [0.19, 2.68, 16.54], [1.38, 5.43, 16.54], [-1.59, 5.09, 16.54], [-0.01, 4.4, 16.5], [6.19, 1.98, 16.54], [2.78, 4.41, 16.54], [2.38, 0.24, 16.53], [3.59, 3.92, 17.99], [2.4, 1.18, 17.99], [5.37, 1.52, 17.99], [3.79, 2.21, 17.98], [-2.41, 4.63, 18.0], [1.0, 2.19, 18.0], [1.4, 6.37, 18.0], [0.2, 2.68, 19.46], [1.39, 5.42, 19.46], [-1.58, 5.08, 19.46], [0.0, 4.39, 19.46], [6.2, 1.97, 19.45], [2.79, 4.41, 19.45], [2.38, 0.23, 19.44], [3.6, 3.92, 20.9], [2.4, 1.17, 20.9], [5.38, 1.51, 20.91], [3.8, 2.2, 20.93], [-2.4, 4.62, 20.92], [1.0, 2.19, 20.92], [1.41, 6.36, 20.92], [3.81, 2.18, 2.0], [2.51, 4.39, 1.98], [1.27, 6.55, 1.96], [-1.21, 2.2, 1.98], [-2.5, 4.37, 1.96], [0.02, -0.01, 2.02], [1.28, 2.19, 1.96], [0.02, 4.37, 1.68], [-1.25, 6.51, 1.97], [5.09, 1.43, 4.03], [3.81, 3.64, 4.03], [2.54, 5.81, 4.05], [0.03, 1.44, 4.06], [-1.23, 3.64, 4.01], [-2.5, 5.81, 4.06], [2.55, 1.42, 4.04], [1.27, 3.63, 4.01], [0.02, 5.79, 4.0], [0.02, 2.89, 6.12], [-1.22, 5.08, 6.12], [1.3, 0.71, 6.14], [2.54, 2.89, 6.09], [1.28, 5.06, 6.1], [3.82, 0.69, 6.09], [5.08, 2.9, 6.08], [3.84, 5.08, 6.11], [6.35, 0.68, 6.11], [1.26, 2.16, 8.21], [0.02, 4.29, 8.24], [2.57, -0.04, 8.21], [3.8, 2.15, 8.14], [2.61, 4.36, 8.14], [5.09, -0.08, 8.16], [6.3, 2.11, 8.15], [-2.45, 4.34, 8.18], [0.06, -0.03, 8.21], [2.54, 1.46, 10.22], [0.08, 5.69, 10.24], [4.99, 1.35, 10.2], [3.96, 3.61, 10.22], [2.63, 5.85, 10.24], [-0.6, 2.75, 10.36], [-2.41, 5.79, 10.28], [2.48, 2.99, 12.24], [6.23, 0.65, 12.22], [5.19, 3.0, 12.2], [3.93, 5.14, 12.23], [1.11, 0.95, 12.15], [3.75, 0.63, 12.23], [1.52, 3.67, 10.13]]}, "run_times": ["search for forms and paths on the learned potential PET-MAD, 21 runs (107 to 117 atoms): 2 to 5,309 s each on 8 vCPUs (AMD EPYC, Intel Xeon).", "search for forms and paths on the learned potential PET-MAD, 2 runs (115 to 117 atoms): 795 to 3,126 s each on 16 vCPUs (Intel Xeon).", "force constants on the learned potential PET-MAD, from which DFT's optimiser starts, 21 runs (115 to 117 atoms): 35 to 145 s each on 8 vCPUs (AMD EPYC, Intel Xeon).", "r²SCAN relaxations of forms, paths and saddles in the DFT code, 23 runs (115 to 117 atoms): 22 to 225 s each on one H100.", "r²SCAN single point, with a search for lower electronic states, in the DFT code, 24 runs (107 to 117 atoms): 26 to 44 s each on one H100.", "PBEsol stresses of the perfect crystal, for its lattice, in the DFT code (1 atoms): 4 s on 16 vCPUs (AMD EPYC).", "PBEsol single point, with a search for lower electronic states, in the DFT code, 14 runs (107 to 117 atoms): 20 to 44 s each on one H100.", "RPBE stresses of the perfect crystal, for its lattice, in the DFT code (1 atoms): 5 s on 16 vCPUs (AMD EPYC).", "RPBE single point, with a search for lower electronic states, in the DFT code, 14 runs (107 to 117 atoms): 21 to 37 s each on one H100.", "r²SCAN single point, with a search for lower electronic states, in the DFT code (116 atoms): 39 s on one H200.", "PBEsol single point, with a search for lower electronic states, in the DFT code (116 atoms): 24 s on one H200.", "RPBE single point, with a search for lower electronic states, in the DFT code (116 atoms): 19 s on one H200.", "r²SCAN relaxations of forms, paths and saddles in the DFT code, 8 runs (107 to 108 atoms): 292 to 1,163 s each on 16 vCPUs (AMD EPYC 9755, Intel Xeon 6975P-C, Intel Xeon Platinum 8124M)."]}